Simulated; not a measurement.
{"material": "I4₁/amd Sn(110) on I-42d AgInSe₂(110)", "family": "metals on semiconductors and insulators", "design": {"substrate": "AgInSe2", "film": "Sn", "fit": 1}, "method": "One abrupt interface between two stoichiometric slabs in vacuum, at 0 K, with the film strained to the substrate. Indices are on the axes of each space group's standard setting. Each crystal was relaxed beforehand in r²SCAN+rVV10 in VASP. The learned potential PET-MAD ranked its faces and endings, and with D3 chose the arrangement, and but for magnetic metals and some other magnets set the film's thinning and inner displacements and each slab's far face, which DFT holds as they are. r²SCAN+rVV10 in our DFT code (PAW, 480 eV, dipole correction) relaxed up to 6 Å on each side of the interface, and the same atoms of each slab alone, for up to three pairs of endings. The values are those of the pair with the highest work of separation less the cost of its two cuts, which is the potential's less what the bare slabs gain in DFT. Band edges are those of the unstrained bulk crystals in HSE06, plus any spin–orbit shift from r²SCAN in VASP, lined up by the atoms' potentials in each slab's middle, and followed to the interface along any field there.", "check_against_measurements": {"summary": "The barriers were compared with published measurements on 249 pairs, whatever face was measured and with a pair's two barriers related by its measured gap, and were 0.45 eV off for electrons and 0.53 for holes (root mean square), with the largest misses on wide gaps. Their differences between two substrates under one metal beat predicting none, though for electrons only narrowly without the gaps of over 5 eV, but those between two metals on one substrate didn't: they were 0.44 eV off against 0.38, though 70% of those measured at 0.2 eV or more had the right sign. The works were compared with those of 62 pairs, mostly from liquid drops on ceramics or glass and then raised by 28% (the median by which the solid metals' calculated surface energies exceed their liquids' measured surface tensions), and were 0.76 J/m² too high on average, most of all on nitrides, SiC and diamond, and their differences were worse than predicting none (1.04 against 0.54 J/m²). The dipole is unchecked. Where two metals' barriers were calculated to differ by 0.65 eV or more, the measured difference was typically a third of that, so a ranking of metals is the calculation's, and may not hold in real contacts. The 25 electron barriers that were calculated at 0.6 eV or less, with 1.5 eV or more for holes, were 0.5 eV too low on average. About a fifth of the library was added after this comparison: most of its magnets, ordered alloys and semimetals, every crystal of over 24 atoms, and those with Pr, Nd or a noble gas. Eleven electron barriers with those metals, seven of them Cr's, were then 0.77 eV off, or 0.43 without Cr on BN, which was 2.2 eV too low. Three more were stopped unfinished.", "properties": {"electron barrier": {"bar": "missed, with an error in a change of substrate of 0.63 eV, against a bar of 0.40 and 1.31 for predicting no change", "least_change_taken_as_resolved": "0.65 eV"}, "hole barrier": {"bar": "missed, with an error in a change of substrate of 0.80 eV, against a bar of 0.40 and 1.71 for predicting no change", "least_change_taken_as_resolved": "0.8 eV"}}, "failed": {"a barrier's change between two metals on one substrate": "an error of 0.44 eV, against a bar of 0.40 and 0.38 for predicting no change", "work of separation": "an error in a change of 1.04 J/m², against a bar of 0.45 and 0.54 for predicting no change"}}, "known_limit": "Against measurements of liquid metals on crystals with a gap, this method's works of separation did worse than predicting no change. They are those of ideal, clean faces, and can be many times the measured ones, above all on diamond, SiC and nitrides. Our DFT code often warns that a k-mesh, which is shifted off Γ, lacks the crystal's symmetry. For 107 bulk crystals with that warning, the HSE06 gaps were within 0.1 eV of VASP's. Its effect on the slabs is untested.", "warnings": ["Nothing tests how far the two crystals would react in time, or whether this interface could be grown. Other faces, endings or oxygen contents can give very different values."], "caution": "Some of these results are doubtful; see the notes after them.", "substrate": {"formula": "AgInSe2", "space_group": "I-42d", "lattice_lengths_A": [6.128, 6.128, 11.779], "face": "(110)", "cells_in_the_ending": 1, "outer_planes_before_relaxing": "AgInSe₂, AgInSe₂ at 2.2 Å", "on_the_relaxed_bare_face": "each element's outermost atom lies at a depth of 0.0 Å for Se, 1.1 Å for In and 1.2 Å for Ag", "hse06_gap_eV": 0.88, "r2scan_rvv10_gap_without_spin_orbit_coupling_eV": 0.36, "spin_orbit_coupling_included": true, "bare_ionisation_energy_eV": 5.91, "bare_electron_affinity_eV": 5.03}, "film": {"formula": "Sn", "space_group": "I4_1/amd", "lattice_lengths_A": [5.836, 5.836, 3.185], "face": "(110)", "cells_in_the_ending": 1, "outer_planes_before_relaxing": "Sn, Sn at 2.1 Å", "note": "The lattice lengths are the unstrained crystal's, and the bare levels the strained film's.", "bare_work_function_eV": 4.55}, "fit": "8 cells of Sn(110) on 2 of AgInSe₂(110), with [1-1-1] along [1-10], in 102.1 Å² and 136 atoms; the film is strained by −0.6% and −2.4% in the plane and +1.2% along its normal", "values": {"electron_barrier_eV": -0.14, "hole_barrier_eV": 1.03, "work_of_separation_J_per_m2": 0.71, "shortest_distance_across_A": 2.66, "interface_dipole_eV": -0.34}, "standard_errors": {"electron_barrier_eV": 0.2, "hole_barrier_eV": 0.2, "interface_dipole_eV": 0.2}, "definitions": {"electron_barrier_eV": "The substrate's conduction edge less the Fermi level.", "hole_barrier_eV": "The Fermi level less the substrate's valence edge.", "work_of_separation_J_per_m2": "The energy to part the interface into two relaxed slabs, with the film still strained.", "shortest_distance_across_A": "The shortest distance between an atom of the substrate and one of the film.", "interface_dipole_eV": "How far joining raises the film's levels against the substrate's, from where a common vacuum level puts them.", "standard_errors": "Rough allowances for tied endings, a field in a slab, charge in r²SCAN's bands or a semimetal's gap on the k-mesh. They aren't statistical, and leave out the method's own error."}, "search": ["the learned potential PET-MAD, with D3's dispersion, relaxed 32 placings, and has a work of separation of 0.67 J/m² for this one", "AgInSe₂ ends, before relaxing and in one cell of its face, in AgInSe₂, AgInSe₂ at 2.2 Å", "Sn ends, before relaxing and in one cell of its face, in Sn, Sn at 2.1 Å"], "other_endings": [], "bonding": "shortest distance across 2.66 Å (Sn–Se, the film's atom first); contacts within 1.17 times their covalent radii and 0.7 Å of both atoms' shortest: Sn–Se 2.9 per nm² at 2.66–2.85 Å, Sn–Ag 2.9 per nm² at 2.70–2.95 Å, Sn–In 2.0 per nm² at 2.83–2.84 Å", "structure": {"cell_A": [[5.136, 6.981, 0.0], [-9.488, 6.981, 0.0], [0.0, 0.0, 50.4]], "symbols": "Se Ag In Se Se Ag In Se Se Ag In Se Se Ag In Se Se Ag In Se Se Ag In Se Se Ag In Se Se Ag In Se Se Ag In Se Se Ag In Se Se Ag In Se Se Ag In Se Se Ag In Se Se Ag In Se Se Ag In Se Se Ag In Se Se Ag In Se Se Ag In Se Se Ag In Se Se Ag In Se Se Ag In Se Se Ag In Se Sn Sn Sn Sn Sn Sn Sn Sn Sn Sn Sn Sn Sn Sn Sn Sn Sn Sn Sn Sn Sn Sn Sn Sn Sn Sn Sn Sn Sn Sn Sn Sn Sn Sn Sn Sn Sn Sn Sn Sn Sn Sn Sn Sn Sn Sn Sn Sn", "substrate_atoms": 88, "positions_from_the_learned_potential_A": [[2.7, 6.18, 7.66], [2.33, 3.94, 8.84], [-2.65, 7.22, 8.79], [0.02, 2.69, 8.21], [-0.86, 6.19, 10.34], [-5.49, 6.79, 10.04], [-3.28, 10.59, 10.35], [-5.66, 9.51, 10.42], [0.09, 2.65, 12.47], [-2.19, 6.99, 12.49], [-6.93, 10.44, 12.49], [2.64, 6.07, 12.48], [-5.75, 9.58, 14.63], [-3.26, 10.47, 14.65], [-5.83, 6.98, 14.65], [-0.98, 6.13, 14.68], [2.68, 6.13, 16.8], [2.57, 3.49, 16.82], [-2.18, 6.98, 16.82], [0.08, 2.6, 16.84], [-1.0, 6.09, 18.96], [-5.83, 6.98, 18.99], [-3.26, 10.47, 18.99], [-5.72, 9.62, 19.01], [0.11, 2.64, 21.13], [-2.18, 6.98, 21.15], [2.57, 3.49, 21.15], [2.65, 6.09, 21.18], [-5.75, 9.58, 23.3], [-3.26, 10.47, 23.32], [-5.83, 6.98, 23.32], [-0.98, 6.13, 23.34], [2.69, 6.05, 25.44], [2.51, 3.42, 25.45], [-2.19, 6.97, 25.48], [0.05, 2.56, 25.51], [-0.91, 6.06, 27.55], [-5.94, 6.95, 27.71], [-3.35, 10.45, 27.7], [-5.8, 9.59, 27.66], [-0.08, 2.67, 29.79], [4.71, 6.99, 29.72], [2.44, 3.57, 29.74], [2.14, 6.14, 30.01], [-4.61, 6.18, 7.66], [-4.99, 3.94, 8.84], [4.67, 7.22, 8.79], [-2.16, 9.67, 8.21], [-8.17, 6.19, 10.34], [1.83, 6.79, 10.04], [-1.11, 3.61, 10.35], [1.66, 9.51, 10.42], [-2.08, 9.63, 12.47], [5.12, 6.99, 12.49], [0.38, 10.44, 12.49], [-4.67, 6.07, 12.48], [1.56, 9.58, 14.63], [-1.09, 3.49, 14.65], [1.48, 6.98, 14.65], [-8.29, 6.13, 14.68], [-4.63, 6.13, 16.8], [0.39, 10.47, 16.82], [5.14, 6.98, 16.82], [-2.09, 9.58, 16.84], [-3.18, 13.07, 18.96], [1.48, 6.98, 18.99], [-1.09, 3.49, 18.99], [-3.54, 2.64, 19.01], [-2.06, 9.62, 21.13], [-0.0, 0.0, 21.15], [0.39, 10.47, 21.15], [-4.66, 6.09, 21.18], [1.56, 9.58, 23.3], [-1.09, 3.49, 23.32], [1.48, 6.98, 23.32], [-8.29, 6.13, 23.34], [-4.67, 6.17, 25.51], [0.26, 10.55, 25.34], [-4.36, 13.93, 25.48], [-2.17, 9.58, 25.55], [-3.29, 13.06, 27.72], [1.66, 7.04, 27.61], [-1.21, 3.48, 27.58], [1.47, 9.64, 27.55], [-2.0, 9.39, 29.71], [-2.16, 6.67, 29.79], [0.57, 10.27, 29.91], [-4.67, 5.91, 29.78], [-0.26, 2.03, 42.74], [1.03, 3.78, 40.7], [-1.12, 3.34, 38.56], [1.58, 2.66, 36.59], [-0.26, 1.83, 34.51], [0.58, 3.83, 32.55], [-5.45, 9.88, 42.74], [-4.16, 11.63, 40.7], [-6.31, 11.19, 38.56], [-3.28, 10.52, 36.28], [-5.64, 9.75, 34.74], [-3.42, 12.68, 31.85], [2.31, 5.52, 42.74], [3.6, 7.27, 40.7], [1.45, 6.83, 38.56], [4.16, 6.13, 36.56], [2.31, 5.39, 34.41], [3.4, 7.16, 32.33], [-8.01, 6.39, 42.74], [-6.73, 8.14, 40.7], [-8.88, 7.7, 38.56], [-5.89, 7.04, 36.27], [-8.18, 6.16, 34.68], [-6.02, 9.13, 31.98], [-3.72, 7.27, 42.74], [-2.43, 9.01, 40.7], [-4.58, 8.58, 38.56], [-1.77, 7.93, 36.45], [-3.5, 7.2, 34.05], [-3.17, 9.79, 32.15], [-1.15, 10.76, 42.74], [-5.0, 5.52, 40.7], [-2.01, 12.07, 38.56], [-4.32, 4.44, 36.43], [-0.93, 10.67, 34.02], [-5.71, 6.27, 32.18], [-1.99, 4.65, 42.74], [-0.7, 6.4, 40.7], [-2.85, 5.96, 38.56], [-0.04, 5.26, 36.45], [-2.09, 4.47, 34.3], [-1.01, 6.36, 32.24], [0.58, 8.14, 42.74], [-3.27, 2.9, 40.7], [-0.28, 9.45, 38.56], [2.51, 8.77, 36.41], [0.41, 7.85, 34.33], [-3.39, 2.64, 32.41]], "relaxed_positions_A": [[2.7, 6.18, 7.66], [2.33, 3.94, 8.84], [-2.65, 7.22, 8.79], [0.02, 2.69, 8.21], [-0.86, 6.19, 10.34], [-5.49, 6.79, 10.04], [-3.28, 10.59, 10.35], [-5.66, 9.51, 10.42], [0.09, 2.65, 12.47], [-2.19, 6.99, 12.49], [-6.93, 10.44, 12.49], [2.64, 6.07, 12.48], [-5.75, 9.58, 14.63], [-3.26, 10.47, 14.65], [-5.83, 6.98, 14.65], [-0.98, 6.13, 14.68], [2.68, 6.13, 16.8], [2.57, 3.49, 16.82], [-2.18, 6.98, 16.82], [0.08, 2.6, 16.84], [-1.0, 6.09, 18.96], [-5.83, 6.98, 18.99], [-3.26, 10.47, 18.99], [-5.72, 9.62, 19.01], [0.11, 2.64, 21.13], [-2.18, 6.98, 21.15], [2.57, 3.49, 21.15], [2.65, 6.09, 21.18], [-5.75, 9.58, 23.3], [-3.26, 10.47, 23.32], [-5.83, 6.98, 23.32], [-0.98, 6.13, 23.34], [2.69, 6.06, 25.42], [2.5, 3.44, 25.45], [-2.19, 6.97, 25.49], [0.05, 2.55, 25.5], [-0.94, 6.06, 27.58], [-5.93, 6.98, 27.7], [-3.32, 10.45, 27.69], [-5.77, 9.61, 27.64], [-0.01, 2.64, 29.76], [4.75, 6.98, 29.72], [2.5, 3.58, 29.74], [2.19, 6.15, 29.97], [-4.61, 6.18, 7.66], [-4.99, 3.94, 8.84], [4.67, 7.22, 8.79], [-2.16, 9.67, 8.21], [-8.17, 6.19, 10.34], [1.83, 6.79, 10.04], [-1.11, 3.61, 10.35], [1.66, 9.51, 10.42], [-2.08, 9.63, 12.47], [5.12, 6.99, 12.49], [0.38, 10.44, 12.49], [-4.67, 6.07, 12.48], [1.56, 9.58, 14.63], [-1.09, 3.49, 14.65], [1.48, 6.98, 14.65], [-8.29, 6.13, 14.68], [-4.63, 6.13, 16.8], [0.39, 10.47, 16.82], [5.14, 6.98, 16.82], [-2.09, 9.58, 16.84], [-3.18, 13.07, 18.96], [1.48, 6.98, 18.99], [-1.09, 3.49, 18.99], [-3.54, 2.64, 19.01], [-2.06, 9.62, 21.13], [0.0, 0.0, 21.15], [0.39, 10.47, 21.15], [-4.66, 6.09, 21.18], [1.56, 9.58, 23.3], [-1.09, 3.49, 23.32], [1.48, 6.98, 23.32], [-8.29, 6.13, 23.34], [-4.67, 6.17, 25.5], [0.28, 10.55, 25.38], [-4.36, 13.93, 25.49], [-2.15, 9.58, 25.54], [-3.27, 13.06, 27.71], [1.58, 7.03, 27.57], [-1.18, 3.47, 27.6], [1.5, 9.64, 27.56], [-2.0, 9.4, 29.72], [-2.19, 6.68, 29.83], [0.56, 10.3, 29.91], [-4.7, 5.94, 29.78], [-0.32, 2.1, 42.74], [0.96, 3.85, 40.71], [-1.18, 3.41, 38.57], [1.56, 2.69, 36.61], [-0.28, 1.82, 34.54], [0.67, 3.81, 32.6], [-5.51, 9.96, 42.74], [-4.23, 11.7, 40.71], [-6.37, 11.26, 38.57], [-3.23, 10.5, 36.31], [-5.62, 9.71, 34.83], [-3.42, 12.69, 31.87], [2.25, 5.59, 42.74], [3.53, 7.34, 40.71], [1.38, 6.9, 38.57], [4.14, 6.17, 36.61], [2.3, 5.41, 34.49], [3.41, 7.15, 32.34], [-8.08, 6.47, 42.74], [-6.79, 8.21, 40.71], [-8.94, 7.77, 38.57], [-5.89, 7.02, 36.3], [-8.22, 6.15, 34.74], [-6.05, 9.16, 32.02], [-3.78, 7.34, 42.74], [-2.5, 9.08, 40.71], [-4.64, 8.65, 38.57], [-1.75, 7.9, 36.45], [-3.46, 7.19, 34.08], [-3.17, 9.82, 32.19], [-1.21, 10.83, 42.74], [-5.06, 5.59, 40.71], [-2.08, 12.14, 38.57], [-4.31, 4.45, 36.41], [-0.89, 10.64, 34.06], [-5.71, 6.29, 32.21], [-2.05, 4.72, 42.74], [-0.77, 6.47, 40.71], [-2.91, 6.03, 38.57], [-0.02, 5.27, 36.51], [-2.07, 4.43, 34.31], [-0.96, 6.28, 32.2], [0.52, 8.21, 42.74], [-3.33, 2.98, 40.71], [-0.35, 9.52, 38.57], [2.51, 8.76, 36.44], [0.41, 7.84, 34.28], [-3.36, 2.64, 32.37]], "largest_force_eV_per_A": 0.029}, "notes_on_the_results": {"warnings": ["The Fermi level has reached r²SCAN's own conduction band, whose carriers hold it back, so the barriers are less sure. The edges are read just behind the relaxed atoms.", "A negative barrier's size isn't reliable, since the edges were corrected after the charge had settled, and the k-mesh misses the band's extremum. It means that there is little or no barrier, and that the other is about the gap.", "The joined cell has rearranged, moving an atom of Sn in Sn by 1.3 Å, and another search could end elsewhere.", "In the joined cell, through much of the slab of Sn, some distances between neighbours have changed by about 0.3 Å beyond any strain, so it may no longer have the structure that is named."]}, "run_times": ["structure search with the learned potential PET-MAD and D3 (136 atoms): 237 s on 16 vCPUs (AMD EPYC).", "r²SCAN+rVV10 potentials and edges of a bulk crystal in our DFT code (8 atoms): 7 s on 16 vCPUs (AMD EPYC).", "HSE06 band edges of a bulk crystal in our DFT code (8 atoms): 14 s on 16 vCPUs (AMD EPYC).", "r²SCAN+rVV10 relaxation of a slab in our DFT code, 3 runs (48 to 136 atoms): 69 to 501 s each on 16 vCPUs (AMD EPYC, Intel Xeon).", "r²SCAN+rVV10 single point of a slab in our DFT code (136 atoms): 236 s on 60 vCPUs (Intel Xeon).", "r²SCAN+rVV10 single point of a slab in our DFT code, 2 runs (48 to 88 atoms): 52 to 158 s each on 16 vCPUs (AMD EPYC)."]}